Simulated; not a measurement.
{"series": "Selective deposition: Hf(MeCp)₂Me(OMe) [methoxo(methyl)bis(methylcyclopentadienyl)hafnium] on a layer of each inhibitor on amorphous SiO₂ with 4.1 OH per nm²", "what_changes": "the inhibitor", "about": "These values are gathered from the members' own records, and the series may have further members that aren't given here. A pair of members is compared in the methods that have both. The methods disagree on it if two put it in opposite orders, each by more than any stated margin, and it's otherwise too close to tell if one is within that margin. Signs are counted likewise. A percentage is null where the mean size is within the margin. Agreement between methods doesn't show that they're right.", "quantities": [{"quantity": "the whole precursor's adsorption energy on the full layer, in eV", "methods_and_checks": ["Plane-wave PAW DFT on slabs in the DFT code. Learned potentials proposed the structures, r²SCAN+rVV10 converged them, and any other method is a single point on those. Energies have no zero-point terms. Each member has the fastest of its searched reactions, by transition-state theory at 250 °C and 10 Pa, so the sort can change along the series. A product can fall back until its by-product leaves, or until a further step uses it up, which is assumed to take a second. An H atom that splits off an arriving molecule on a metal is assumed not to return. The layer is one packing in a small periodic cell, on an ideal slab, and a missing molecule repeats in every cell. A real layer has a range of gaps, and boundaries and dirt, and can spread aside to make room. A co-reactant can also change it, as by hydrolysing a silane's remaining ligands. So these numbers don't say whether a real film grows. No barrier in a layer has been checked against a measurement. Forty cases on layers were searched again, from another seed and with twice the effort. In r²SCAN+rVV10, 76 bound states moved by 0.06 eV on average (5% of the binding), and three were lower by 0.2 to 0.9 eV. 126 reactions' tops moved by 0.15 eV (13% of their mean distance from the gas's level): 12 were lower by 0.2 to 1.3 eV, and 14 higher by 0.2 to 1.0. So the fastest rate at 250 °C moved over a hundredfold on 17 of 75 faces. Both searches share their potentials and their rules for sites, and can miss the same path. These are calculated steps on ideal slabs, and no forecast of whether or where a film grows, even where the methods agree. A rule that we built on such steps called 22 of 50 published cases of selective deposition rightly (44%), where always saying “no selectivity” gets 25."], "members": [{"member": "Si(nPr)(OMe)₃ [trimethoxy(propyl)silane]", "r²SCAN+rVV10": -0.69, "rev-vdW-DF2": -0.66, "optB88-vdW": -1.0, "HSE06-D3(BJ)": -0.75, "ωB97M-V": -0.82}, {"member": "SiMe₂(NMe₂)₂ [bis(dimethylamino)dimethylsilane]", "r²SCAN+rVV10": -0.91, "rev-vdW-DF2": -0.88, "optB88-vdW": -1.28, "HSE06-D3(BJ)": -1.01, "ωB97M-V": -1.06}, {"member": "SiMe₃(NMe₂) [(dimethylamino)trimethylsilane]", "r²SCAN+rVV10": -0.7, "rev-vdW-DF2": -0.62, "optB88-vdW": -0.97, "HSE06-D3(BJ)": -0.78, "ωB97M-V": -0.84}]}, {"quantity": "the energy of the fastest reaction's top on the full layer, from the reactants, in eV", "methods_and_checks": ["Plane-wave PAW DFT on slabs in the DFT code. Learned potentials proposed the structures, r²SCAN+rVV10 converged them, and any other method is a single point on those. Energies have no zero-point terms. Each member has the fastest of its searched reactions, by transition-state theory at 250 °C and 10 Pa, so the sort can change along the series. A product can fall back until its by-product leaves, or until a further step uses it up, which is assumed to take a second. An H atom that splits off an arriving molecule on a metal is assumed not to return. The layer is one packing in a small periodic cell, on an ideal slab, and a missing molecule repeats in every cell. A real layer has a range of gaps, and boundaries and dirt, and can spread aside to make room. A co-reactant can also change it, as by hydrolysing a silane's remaining ligands. So these numbers don't say whether a real film grows. No barrier in a layer has been checked against a measurement. Forty cases on layers were searched again, from another seed and with twice the effort. In r²SCAN+rVV10, 76 bound states moved by 0.06 eV on average (5% of the binding), and three were lower by 0.2 to 0.9 eV. 126 reactions' tops moved by 0.15 eV (13% of their mean distance from the gas's level): 12 were lower by 0.2 to 1.3 eV, and 14 higher by 0.2 to 1.0. So the fastest rate at 250 °C moved over a hundredfold on 17 of 75 faces. Both searches share their potentials and their rules for sites, and can miss the same path. These are calculated steps on ideal slabs, and no forecast of whether or where a film grows, even where the methods agree. A rule that we built on such steps called 22 of 50 published cases of selective deposition rightly (44%), where always saying “no selectivity” gets 25."], "members": [{"member": "Si(nPr)(OMe)₃ [trimethoxy(propyl)silane]", "note": "O–[C₅H₁₃O₂Si]* + Hf(MeCp)₂Me(OMe) → O–Hf(MeCp)₂(OMe)* + [C₅H₁₃O₂Si]Me, where the inhibitor's group is in square brackets. Its top is a constrained structure, and no saddle.", "r²SCAN+rVV10": 3.06, "rev-vdW-DF2": 3.35, "optB88-vdW": 2.92, "HSE06-D3(BJ)": 3.36, "ωB97M-V": 2.9}, {"member": "SiMe₂(NMe₂)₂ [bis(dimethylamino)dimethylsilane]", "note": "O–H* + Hf(MeCp)₂Me(OMe) → O–Hf(MeCp)₂(OMe)* + CH₄.", "r²SCAN+rVV10": 0.6, "rev-vdW-DF2": 0.66, "optB88-vdW": 0.27, "HSE06-D3(BJ)": 0.62, "ωB97M-V": 0.56}, {"member": "SiMe₃(NMe₂) [(dimethylamino)trimethylsilane]", "note": "O–H* + Hf(MeCp)₂Me(OMe) → O–Hf(MeCp)₂Me* + MeOH.", "r²SCAN+rVV10": 2.38, "rev-vdW-DF2": 2.61, "optB88-vdW": 2.15, "HSE06-D3(BJ)": 2.46, "ωB97M-V": 2.02}]}, {"quantity": "the whole precursor's adsorption energy on the layer with one molecule missing, in eV", "methods_and_checks": ["Plane-wave PAW DFT on slabs in the DFT code. Learned potentials proposed the structures, r²SCAN+rVV10 converged them, and any other method is a single point on those. Energies have no zero-point terms. Each member has the fastest of its searched reactions, by transition-state theory at 250 °C and 10 Pa, so the sort can change along the series. A product can fall back until its by-product leaves, or until a further step uses it up, which is assumed to take a second. An H atom that splits off an arriving molecule on a metal is assumed not to return. The layer is one packing in a small periodic cell, on an ideal slab, and a missing molecule repeats in every cell. A real layer has a range of gaps, and boundaries and dirt, and can spread aside to make room. A co-reactant can also change it, as by hydrolysing a silane's remaining ligands. So these numbers don't say whether a real film grows. No barrier in a layer has been checked against a measurement. Forty cases on layers were searched again, from another seed and with twice the effort. In r²SCAN+rVV10, 76 bound states moved by 0.06 eV on average (5% of the binding), and three were lower by 0.2 to 0.9 eV. 126 reactions' tops moved by 0.15 eV (13% of their mean distance from the gas's level): 12 were lower by 0.2 to 1.3 eV, and 14 higher by 0.2 to 1.0. So the fastest rate at 250 °C moved over a hundredfold on 17 of 75 faces. Both searches share their potentials and their rules for sites, and can miss the same path. These are calculated steps on ideal slabs, and no forecast of whether or where a film grows, even where the methods agree. A rule that we built on such steps called 22 of 50 published cases of selective deposition rightly (44%), where always saying “no selectivity” gets 25."], "members": [{"member": "Si(nPr)(OMe)₃ [trimethoxy(propyl)silane]", "r²SCAN+rVV10": -0.88, "rev-vdW-DF2": -0.77, "optB88-vdW": -1.2, "HSE06-D3(BJ)": -0.9, "ωB97M-V": -1.03}, {"member": "SiMe₂(NMe₂)₂ [bis(dimethylamino)dimethylsilane]", "r²SCAN+rVV10": -0.93, "rev-vdW-DF2": -0.86, "optB88-vdW": -1.25, "HSE06-D3(BJ)": -1.03, "ωB97M-V": -1.05}, {"member": "SiMe₃(NMe₂) [(dimethylamino)trimethylsilane]", "r²SCAN+rVV10": -1.0, "rev-vdW-DF2": -0.86, "optB88-vdW": -1.27, "HSE06-D3(BJ)": -1.04, "ωB97M-V": -1.13}]}, {"quantity": "the energy of the fastest reaction's top on the layer with one molecule missing, from the reactants, in eV", "methods_and_checks": ["Plane-wave PAW DFT on slabs in the DFT code. Learned potentials proposed the structures, r²SCAN+rVV10 converged them, and any other method is a single point on those. Energies have no zero-point terms. Each member has the fastest of its searched reactions, by transition-state theory at 250 °C and 10 Pa, so the sort can change along the series. A product can fall back until its by-product leaves, or until a further step uses it up, which is assumed to take a second. An H atom that splits off an arriving molecule on a metal is assumed not to return. The layer is one packing in a small periodic cell, on an ideal slab, and a missing molecule repeats in every cell. A real layer has a range of gaps, and boundaries and dirt, and can spread aside to make room. A co-reactant can also change it, as by hydrolysing a silane's remaining ligands. So these numbers don't say whether a real film grows. No barrier in a layer has been checked against a measurement. Forty cases on layers were searched again, from another seed and with twice the effort. In r²SCAN+rVV10, 76 bound states moved by 0.06 eV on average (5% of the binding), and three were lower by 0.2 to 0.9 eV. 126 reactions' tops moved by 0.15 eV (13% of their mean distance from the gas's level): 12 were lower by 0.2 to 1.3 eV, and 14 higher by 0.2 to 1.0. So the fastest rate at 250 °C moved over a hundredfold on 17 of 75 faces. Both searches share their potentials and their rules for sites, and can miss the same path. These are calculated steps on ideal slabs, and no forecast of whether or where a film grows, even where the methods agree. A rule that we built on such steps called 22 of 50 published cases of selective deposition rightly (44%), where always saying “no selectivity” gets 25."], "members": [{"member": "Si(nPr)(OMe)₃ [trimethoxy(propyl)silane]", "note": "O–H* + Hf(MeCp)₂Me(OMe) → O–Hf(MeCp)₂Me* + MeOH.", "r²SCAN+rVV10": -0.04, "rev-vdW-DF2": 0.2, "optB88-vdW": -0.31, "HSE06-D3(BJ)": 0.08, "ωB97M-V": -0.23}, {"member": "SiMe₂(NMe₂)₂ [bis(dimethylamino)dimethylsilane]", "note": "O–H* + Hf(MeCp)₂Me(OMe) → O–Hf(MeCp)₂Me* + MeOH.", "r²SCAN+rVV10": -0.18, "rev-vdW-DF2": 0.0, "optB88-vdW": -0.44, "HSE06-D3(BJ)": -0.26, "ωB97M-V": -0.37}, {"member": "SiMe₃(NMe₂) [(dimethylamino)trimethylsilane]", "note": "O–H* + Hf(MeCp)₂Me(OMe) → O–Hf(MeCp)₂Me* + MeOH.", "r²SCAN+rVV10": -0.26, "rev-vdW-DF2": -0.03, "optB88-vdW": -0.47, "HSE06-D3(BJ)": -0.25, "ωB97M-V": -0.44}]}]}